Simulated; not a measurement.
{"reaction": "MoOCl4 + GeH2 → MoO(GeH2Cl)Cl3", "what": "Insertion in the gas: GeH2 inserts into the Mo–Cl bond.", "about": "One reaction of two uncharged molecules in the gas. The first is a precursor for atomic layer or chemical vapour deposition, a fragment of one or the product of its earlier exchanges, and the other a co-reactant, etchant, by-product or radical that it may meet. Such reactions run where doses overlap, and are only analogues of those on a surface. The reaction was listed by rule, so the same pair may react faster in another way, and its molecules may never have been made. Each is taken as a monomer, though some, such as BH3 and many of Al's, dimerise. Formulas show which atoms are joined, and no multiple bonds.", "method": {"program": "PySCF 2.15.1, in Gaussian basis sets with density fitting. Elements beyond Kr have scalar-relativistic core potentials, and lighter ones no relativity.", "search": "The learned potential OrbMol-v2 searched each molecule's shapes, conformers and spins. It sought the path from random guesses with the bonds half made, and by drawing the free molecules together, and followed each saddle down on both sides. Isomers of one complex are taken to interconvert freely.", "structures": "The lowest few forms of each molecule and the lowest path's saddles were relaxed in ωB97X-D3(BJ), in def2-TZVP with def2-SVP on C and H. So were that path's intermediates, and the reactants' complex and the deepest one where the potential binds them by over 34 kJ/mol, in one whole spin. That functional also gave the harmonic vibrations (by finite differences), the dipoles, the Mayer bond orders and the Hirshfeld charges, whose free atoms are spherical, spin-restricted Hartree–Fock ones.", "energies": "Single points on those structures in def2-TZVPD, with no counterpoise correction. ωB97M-V is the main method, and each molecule has the spin that is lowest in it. Open shells are unrestricted, and so is a singlet saddle, pair's complex or molecule with a partly filled d shell, where ωB97X-D3(BJ) finds that lower. Those states were tested for stability only in that functional, from which the others start. The d⁰ molecules of Cr, Ru and Os were tested too, unless a doubt says otherwise, but are taken as open shells only where all four functionals prefer that by 8 kJ/mol or more, since exact exchange favours it. Other singlet molecules are restricted and untested. r²SCAN has no exact exchange, and usually puts barriers too low. Spin–orbit coupling is left out, but for the levels of free O, OH and halogen atoms, which are from separate first-order PBE0 runs in our DFT code.", "CCSD(T)": "On restricted Hartree–Fock orbitals with a frozen core, in def2-TZVPP, plus MP2's change on going to def2-QZVPP. It isn't extrapolated to a complete basis. Transition metals' outer s and p shells, and the d shells of Ga to Br and In to I, are correlated in these valence bases with no counterpoise correction, which overbinds their saddles and complexes (by up to 26 kJ/mol, or 39%, in a few tests in MP2).", "thermal_terms": "Ideal gases at 1 bar, of rigid rotors with unscaled harmonic vibrations, each in one conformer. The entropy of modes under about 100 cm⁻¹ is damped by Grimme's formula. All the methods share these terms.", "rates": "Transition-state theory from the free reactants over each saddle, with Eckart's tunnelling. That is in series with their meeting, as hard spheres 5 Å across, and with the products' parting, by detailed balance with such a meeting (or for a single product, with its falling apart at kT/h). They're forward rates, in the limit of high pressure, with any complex in a steady state. An error of 10 kJ/mol changes one eightfold at 300 °C. The shared entropies' error can be tenfold too, and isn't in the spread."}, "known_errors": ["Against measurements on small molecules, ωB97M-V missed three of our five marks. Its reaction enthalpies are off by 7 kJ/mol on average (8%) in 27 cases with no transition metal, which passed, and by 20 (24%) in 14 with one, which missed. Its 16 rates of abstraction are off threefold on average, which passed. Its 12 other rates are off twentyfold, and their changes between like cases by 106%, which missed. The worst are its only two of transition metals: Ti(NMe2)4 with NH3 is ten million times too slow, for no known reason, and Fe(CO)4 with H2, which changes spin, 20,000 times too fast. Its 20 activation energies are off by 7 kJ/mol (42%), which missed. In that order CCSD(T), which lacks that Ti case, is off by 6%, 16%, elevenfold, eightfold and 21%. Four more cases have no calculated rate. Nearly all the rates are of silanes and germanes, and none is of Mo, W, Ru, Rh or Ir, nor of an exchange between centres, a silylation, an addition to an oxo or a transfer of O.", "In 47 random cases with a rate, most of them small, a separate search from other random starts gave one over ten times higher in 1 (2%), by 300,000 times, and over ten times lower in 2.", "DFT refines only the potential's lowest saddle for a stage, unless that fails. "], "molecules": {"MoOCl4": {"spin": "singlet", "reacting_bonds": ["Mo–Cl 2.27 Å, order 1.09"], "charges_e": ["Mo +0.82"], "dipole_D": 0.01, "symmetry_number": 4}, "GeH2": {"spin": "singlet", "dipole_D": 0.05, "symmetry_number": 2}, "MoO(GeH2Cl)Cl3": {"spin": "singlet", "reacting_bonds": ["Mo–Ge 2.61 Å, order 0.78", "Ge–Cl 2.16 Å, order 1.00"], "charges_e": ["Mo +0.70", "Ge +0.21"], "dipole_D": 0.82, "symmetry_number": 1}}, "the_parted_bond_in_the_product": "Mo–Cl 3.98 Å, order 0.04", "reaction_enthalpy_at_298_K_kJ_mol": {"ωB97M-V": -222.2, "PW6B95-D3(BJ)": -214.9, "PBE0-D3(BJ)": -225.7, "r²SCAN-D4": -209.8, "CCSD(T)": -224.0, "range": "15.9 kJ/mol, 7% of their mean size", "signs": "agree"}, "of_which_zero_point_kJ_mol": 15.3, "reaction_entropy_at_298_K_J_mol_K": -143.6, "ωB97M-V_reaction_free_energy_at_1_bar_kJ_mol": {"100 °C": -168.0, "200 °C": -152.9, "300 °C": -137.7, "400 °C": -122.7}, "paths": [{"whole_spin": "singlet", "tries": 64, "path": "The lowest found. A lower one may exist.", "stages": [{"no_saddle_in_DFT": "On the potential the free reactants can fall together into the product with no barrier. ωB97X-D3(BJ) single points at 24 places on that approach, from +1 to -269 kJ/mol over those molecules in their lowest spins, rise by 6 kJ/mol, so there may be a barrier of up to about that, but a search from their top found no saddle of this reaction."}], "lowest_complexes_found": [{"what": "the reactants' complex", "enthalpy_over_the_free_reactants_at_298_K_kJ_mol": {"ωB97M-V": -76.6, "PW6B95-D3(BJ)": -92.9, "PBE0-D3(BJ)": -92.2, "r²SCAN-D4": -95.5, "range": "18.9 kJ/mol, 21% of their mean size", "signs": "agree"}, "entropy_at_298_K_J_mol_K": -151.1, "parting": ["Mo–Cl 2.43 Å, order 0.73"], "forming": ["Mo–Ge 3.22 Å, order 0.25", "Ge–Cl 2.44 Å, order 0.45"], "other_bonds_between_the_two": ["Mo–H 2.06 Å, order 0.32"], "charge_on_the_first_reactants_atoms_e": 0.07}]}], "rates": {"no_saddle": "The methods enter only by the reaction's free energy, so their agreement says nothing of the rate's error.", "°C": [100, 200, 300, 400], "log10_rate_constant_cm3_per_molecule_and_s": {"hard spheres": [-9.5, -9.5, -9.4, -9.4]}, "ωB97M-V_log10_chance_per_collision": [0.0, 0.0, 0.0, 0.0], "ωB97M-V_limited_at_300_°C_by": "the reactants' meeting, so this is only a ceiling, and the need to line up can make the real rate far lower"}, "doubts": ["A single product has to lose its energy in collisions, so at a reactor's low pressure the rate can be far lower, or the product may fall apart in another way.", "Some of these results are doubtful; see the notes after them."], "notes_on_the_results": {"doubts": ["A stage of the singlet path has no saddle in DFT, and its rate takes that stage to be no bottleneck."]}, "run_times": ["search over shapes, conformers and spins, with the learned potential OrbMol-v2, 3 runs (3 to 9 atoms): 9 to 35 s each on 4 vCPUs (AMD EPYC, Intel Xeon).", "ωB97X-D3(BJ) relaxations and vibrations, and single points in four functionals, in PySCF, 2 runs (6 to 9 atoms): 326 to 1,748 s each on 8 vCPUs (AMD EPYC).", "ωB97X-D3(BJ) relaxations and vibrations, and single points in four functionals, in PySCF (3 atoms): 19 s on 4 vCPUs (AMD EPYC).", "search for a reaction's path, with the learned potential OrbMol-v2 (9 atoms): 142 s on 16 vCPUs (AMD EPYC).", "ωB97X-D3(BJ) single points along a path, and a saddle search from its top, in PySCF (9 atoms): 4,757 s on 8 vCPUs (AMD EPYC).", "ωB97X-D3(BJ) relaxation of a complex, its vibrations, and single points in four functionals, in PySCF (9 atoms): 1,359 s on 8 vCPUs (AMD EPYC).", "CCSD(T) in a triple-zeta basis, and MP2 in that and a quadruple-zeta one, in PySCF (6 atoms): 504 s on 8 vCPUs (AMD EPYC).", "CCSD(T) in a triple-zeta basis, and MP2 in that and a quadruple-zeta one, in PySCF (3 atoms): 7 s on 4 vCPUs (AMD EPYC).", "CCSD(T) in a triple-zeta basis, and MP2 in that and a quadruple-zeta one, in PySCF (9 atoms): 3,022 s on 16 vCPUs (Intel Xeon)."]}